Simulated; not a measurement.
{"formula": "Mg3HgO4", "space_group": "Cmmm", "property": "effective masses", "method": {"name": "r²SCAN without spin–orbit coupling or phonons, as the bare bands' conductivity masses, averaged over each edge's carriers at 300 K", "program": "The DFT code and BoltzTraP2 26.3.1", "known_error": "In our tests against HSE06 with spin–orbit coupling, r²SCAN's mean masses were 8% off for the electrons of 12 semiconductors and 13% off for the holes of nine, which were mostly too light."}, "notes": ["A carrier's mass is the harmonic mean over directions.", "The distance to the next band is the least at one k-point, among the states within 0.1 eV of the edge.", "Spin–orbit coupling on its heavy atoms can change the masses markedly.", "Values are capped at 50 mₑ. A heavier mass is only rough, and the interpolation's noise can make it far too light.", "Coordinates of k are in the reciprocal axes of the conventional cell.", "The remaining notes are on the crystal's structure and ground state.", "The gap in r²SCAN is typically 20 to 30% too narrow, by our tests."], "values": {"electron_mass_mₑ": 0.27, "electron_masses_by_direction_mₑ": {"along a": 0.25, "along b": 0.27, "along c": 0.3}, "electron_density_of_states_mass_mₑ": 0.27, "effective_density_of_conduction_states_at_300_K_per_cm3": 3.5e+18, "conduction_bottom_at": "Γ", "distance_to_the_next_conduction_band_eV": 4.51, "hole_mass_mₑ": 1.1, "hole_masses_by_direction_mₑ": {"along a": 0.45, "along c": 1.7, "along b": "over 50"}, "hole_density_of_states_mass_mₑ": 4.0, "effective_density_of_valence_states_at_300_K_per_cm3": 2e+20, "valence_top_at": "zone-boundary point k = (0, 0, 0.5)", "distance_to_the_next_valence_band_eV": 0.18}, "structure": {"cell": {"a": 6.297, "b": 8.805, "c": 3.1}, "sites": [["Mg", "2a", 0, 0, 0], ["Mg", "4f", 0.25, 0.25, 0.5], ["Hg", "2b", 0.5, 0, 0], ["O", "4h", 0.2184, 0, 0.5], ["O", "4i", 0, 0.2371, 0]], "relaxed_in": "r²SCAN", "starting_structure": "a guess, made by putting other elements into a known structure and scaling its cell"}, "ground_state": {"method": "r²SCAN", "program": "dft", "energy_above_hull_meV_per_atom": 171, "magnetic_order": "none"}, "notes_on_the_results": {"notes": ["Holes, whose edge lies at the zone-boundary point k = (0, 0, 0.5): 0.45 mₑ along a, 1.74 along c and 760 along b, with a harmonic mean of 1.07. Their density-of-states mass, with all bands and valleys, is 4.04 mₑ. At the edge's own wavevector, the next band lies 1.69 eV lower. Among the states within 0.1 eV of the edge, that vertical distance falls to about 0.18 eV."]}, "run_times": {"this_property": ["r²SCAN single point with band energies, 6 runs (8 atoms, 120 k-points): from 6 s (bands at 1 k-point) to 12 s (bands at 295 k-points) on 4 vCPUs (AMD EPYC), summing to 55 s.", "BoltzTraP2, band interpolation and Boltzmann transport (8 atoms, 3 bands, 618 irreducible k-points): 6 s on 4 vCPUs (Intel Xeon).", "Together these used 4.1 vCPU-minutes."]}}